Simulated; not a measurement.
{"formula": "RaSn(BO3)2", "space_group": "R-3", "property": "effective masses", "method": {"name": "r²SCAN without spin–orbit coupling or phonons, as the bare bands' conductivity masses, averaged over each edge's carriers at 300 K", "program": "The DFT code and BoltzTraP2 26.3.1"}, "notes": ["A carrier's mass is the harmonic mean over directions.", "The distance to the next band is the least at one k-point, among the states within 0.1 eV of the edge.", "Coordinates of k are in the reciprocal axes of the conventional cell.", "The remaining notes are on the crystal's structure and ground state.", "Nearly all the compounds of Ra from which the hull is built are copies of like elements' compounds, so a missing competing phase is likelier than usual.", "The gap in r²SCAN is typically 20 to 30% too narrow, by our tests."], "caution": "Some of these results are doubtful; see the notes after them.", "structure": {"cell": {"a": 5.085, "c": 17.922}, "sites": [["Ra", "3a", 0, 0, 0], ["Sn", "3b", 0, 0, 0.5], ["B", "6c", 0, 0, 0.2302], ["O", "18f", 0.0325, 0.4446, 0.9011]], "relaxed_in": "r²SCAN", "starting_structure": "a guess, made by putting other elements into another crystal's structure, with its cell estimated from like compounds, by learned potentials and a fit to DFT's volumes"}, "values": {"electron_mass_mₑ": 0.59, "electron_masses_by_direction_mₑ": {"in the ab plane": 0.48, "along c": 1.1}, "electron_density_of_states_mass_mₑ": 0.61, "effective_density_of_conduction_states_at_300_K_per_cm3": 1.2e+19, "conduction_bottom_at": "Γ", "distance_to_the_next_conduction_band_eV": 2.0, "hole_mass_mₑ": 5.1, "hole_masses_by_direction_mₑ": {"in the ab plane": 4.3, "along c": 8.4}, "hole_density_of_states_mass_mₑ": 13, "effective_density_of_valence_states_at_300_K_per_cm3": 1.2e+21, "valence_top_at": "near k = (0.02, 0.24, 0.54)", "distance_to_the_next_valence_band_eV": 0.1}, "ground_state": {"method": "r²SCAN", "program": "dft", "energy_above_hull_meV_per_atom": 0, "magnetic_order": "none"}, "notes_on_the_results": {"on_the_method": {"known_error": "We have no test on bands as narrow as its holes', whose masses depend strongly on the functional, and whose real carriers often hop as small polarons, while in our tests the electrons' masses of 12 semiconductors were 8% off HSE06's."}}, "run_times": {"this_property": ["r²SCAN single point with band energies, 3 runs (10 atoms, 81 k-points): from 8 s (bands at 78 k-points) to 18 s (bands at 75 k-points) on 4 vCPUs (Intel Xeon), summing to 36 s.", "r²SCAN single point with band energies, 3 runs (10 atoms, 81 k-points): from 9 s (bands at 300 k-points) to 14 s (bands at 320 k-points) on 16 vCPUs (Intel Xeon), summing to 33 s.", "BoltzTraP2, band interpolation and Boltzmann transport (10 atoms, 3 bands, 413 irreducible k-points): 7 s on 4 vCPUs (AMD EPYC).", "Together these used 12 vCPU-minutes."]}}